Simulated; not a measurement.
{"series": "Paramagnetic pairs with C on a site of Ge in germanium, at the charge -2", "what_changes": "its partner (a small v is a vacancy)", "about": "These values are gathered from the members' own records, and the series may have further members that aren't given here. A pair of members is compared in the methods that have both. The methods disagree on it if two put it in opposite orders, each by more than any stated margin, and it's otherwise too close to tell if one is within that margin. Signs are counted likewise. A percentage is null where the mean size is within the margin. Agreement between methods doesn't show that they're right.", "quantities": [{"quantity": "the principal hyperfine coupling of ⁷³Ge, for the shell and along the axis where it's largest in HSE06, in MHz", "methods_and_checks": ["These are calculated by DFT in VASP, in HSE06, a dielectric-dependent PBE0, r²SCAN and PBEsol, all at HSE06's static structure, with no spin–orbit coupling. Even in the hybrids, a small isotropic part can be off by tens of per cent or more for that reason, as each record's tests on radicals show. Each cell has one k-point. For the same spin density a coupling goes as 1/S. Against measured couplings, HSE06's median error in size was 7% for nuclei other than transition-metal guests' own, which passed our check, and 39% for those, which missed it: d³ and d⁵ ions were too small, and the d⁷ and d⁸ ions of Co, Ni and Cu too large."], "members": [{"member": "N_Ge, S = 1/2", "note": "its spin is spread widely. In PBEsol this coupling differs between the one k-point and a mesh by 15% of the larger.", "HSE06": -223.0, "DD-PBE0": -166.0, "r²SCAN": -193.0, "PBEsol": -137.0}, {"member": "v_Ge, S = 1", "note": "In PBEsol this coupling differs between the one k-point and a mesh by 16% of the larger.", "HSE06": -103.0, "DD-PBE0": -82.6, "r²SCAN": -93.0, "PBEsol": -71.4}], "agreement": {"margin": 1.0, "all methods": {"on_each_member's_sign": {"agree": 2, "disagree": 0}, "on_each_pair's_order": {"agree": 1, "disagree": 0}}, "DD-PBE0 against HSE06": {"on_each_member's_sign": {"agree": 2, "disagree": 0}, "on_each_pair's_order": {"agree": 1, "disagree": 0}, "mean_difference": 38.7, "mean_absolute_difference_as_percent_of_the_mean_size": 23.7, "mean_absolute_difference_in_changes_between_members_as_percent_of_their_mean_size": 30.5}, "r²SCAN against HSE06": {"on_each_member's_sign": {"agree": 2, "disagree": 0}, "on_each_pair's_order": {"agree": 1, "disagree": 0}, "mean_difference": 20.0, "mean_absolute_difference_as_percent_of_the_mean_size": 12.3, "mean_absolute_difference_in_changes_between_members_as_percent_of_their_mean_size": 16.7}, "PBEsol against HSE06": {"on_each_member's_sign": {"agree": 2, "disagree": 0}, "on_each_pair's_order": {"agree": 1, "disagree": 0}, "mean_difference": 58.8, "mean_absolute_difference_as_percent_of_the_mean_size": 36.1, "mean_absolute_difference_in_changes_between_members_as_percent_of_their_mean_size": 45.3}}}]}